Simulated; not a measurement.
{"formula": "Zr6AsSe2", "space_group": "Pnnm", "property": "orbital make-up of the electronic states", "method": {"name": "r²SCAN, with Löwdin's projections of the states", "program": "our DFT code", "known_error": "In our tests on 61 crystals, our DFT code and VASP agreed within 0.05 eV on a centre and 1 point on a share nine times in ten, but another choice of orbitals often changes a share by 10 to 60% of itself, and typically moves a centre by 0.1 eV, or by 0.3 for an early metal's d and 0.7 for a metal's p."}, "notes": ["Our DFT code projects the states on free atoms' orbitals, made orthogonal by Löwdin's method, and our own script averages over energy, so counts and shares are approximate.", "A shell's centre is the mean energy of the middle 80% of its filled states, over all its element's atoms, and its marks are the means around their 10% and 90% points. Its count includes its share of the bonds, so a formally empty shell has one too.", "Energies are from the Fermi level, and states are counted down to −17 eV. A shell may have gaps between its marks, so its centre is a mean and needn't be a level. Weight in a distant band can pull a mark far out, and the centre too.", "Densities of states are of both spins, and are converged to about 5%, except beside narrow peaks and in dips. Those at the Fermi level are averaged over about 0.1 eV, so beside a steep edge they take in its tail.", "The rest of the states lies in shells that aren't named, such as most elements' outer s, or in no orbital, as between the atoms. Most metals' empty p shells aren't projected on, so their neighbours' counts and shares take in part of that weight.", "These states are calculated without spin–orbit coupling, which would split Se 4p."], "structure": {"cell": {"a": 12.669, "b": 15.658, "c": 3.684}, "sites": [["Zr", "4g", 0.0301, 0.1093, 0], ["Zr", "4g", 0.0864, 0.5782, 0], ["Zr", "4g", 0.3078, 0.7062, 0], ["Zr", "4g", 0.3464, 0.4803, 0], ["Zr", "4g", 0.3813, 0.923, 0], ["Zr", "4g", 0.4115, 0.2434, 0], ["As", "4g", 0.255, 0.0865, 0], ["Se", "4g", 0.0689, 0.2928, 0], ["Se", "4g", 0.1861, 0.8499, 0]], "relaxed_in": "r²SCAN", "starting_structure": "a guess, made by putting other elements into another crystal's structure, and relaxing or resizing it with learned potentials"}, "values": {"filled_shells": {"Zr 4d": {"electrons_per_atom": 3.2, "centre_eV": -1.86, "lower_mark_eV": -6.1, "upper_mark_eV": -0.3}, "As 4s": {"electrons_per_atom": 1.5, "centre_eV": -11.92, "lower_mark_eV": -12.2, "upper_mark_eV": -10.8}, "As 4p": {"electrons_per_atom": 3.7, "centre_eV": -4.06, "lower_mark_eV": -5.3, "upper_mark_eV": -2.6}, "Se 4p": {"electrons_per_atom": 4.4, "centre_eV": -5.39, "lower_mark_eV": -6.5, "upper_mark_eV": -3.7}}, "states_at_the_fermi_level_per_eV_per_atom": 0.71, "mean_states_per_eV_per_atom_in_ranges_from_the_fermi_level": {"−1.5 to 0 eV": 0.93, "−0.3 to 0 eV": 0.74, "0 to 0.3 eV": 0.56, "0 to 1.5 eV": 0.54}, "shares_at_the_fermi_level_percent": {"Zr 4d": 90, "Se 4p": 2, "As 4p": 1, "the rest": 7}, "states_at_the_fermi_level_per_eV_per_atom_of_its_element": {"Zr 4d": 0.95, "As 4s": 0.007, "As 4p": 0.049, "Se 4p": 0.079}}, "ground_state": {"method": "r²SCAN", "program": "our DFT code", "energy_above_hull_meV_per_atom": 0, "magnetic_order": "none"}, "notes_on_the_results": {"notes": ["Within 1.5 eV of the Fermi level the density of states, per eV and atom and averaged over about 0.1 eV, is highest (1.16) at −1.10 eV. It stays above half of that from −1.73 to +0.13 eV, which reaches beyond those 1.5 eV. Within 1.5 eV of the Fermi level it is lowest (0.40) at +0.55 eV."]}, "run_times": {"this_property": ["Our DFT code, r²SCAN single point with density of states (36 atoms, 90 k-points, 540-point k-mesh for the density of states): 9.2 min on 16 vCPUs (Intel Xeon)."]}}